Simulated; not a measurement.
{"material": "P6₃/mcm Sc₅Si₃(10-10) on I-42d CuAlS₂(101)", "family": "metals on semiconductors and insulators", "design": {"substrate": "CuAlS2", "film": "Sc5Si3", "fit": 1}, "method": "One abrupt interface between two stoichiometric slabs in vacuum, at 0 K, with the film strained to the substrate. Indices are on the axes of each space group's standard setting. Each crystal was relaxed beforehand in r²SCAN+rVV10 in VASP. The learned potential PET-MAD ranked its faces and endings, and with D3 chose the arrangement, and but for magnetic metals and some other magnets set the film's thinning and inner displacements and each slab's far face, which DFT holds as they are. r²SCAN+rVV10 in our DFT code (PAW, 480 eV, dipole correction) relaxed up to 6 Å on each side of the interface, and the same atoms of each slab alone, for up to three pairs of endings. The values are those of the pair with the highest work of separation less the cost of its two cuts, which is the potential's less what the bare slabs gain in DFT. Band edges are those of the unstrained bulk crystals in HSE06, plus any spin–orbit shift from r²SCAN in VASP, lined up by the atoms' potentials in each slab's middle, and followed to the interface along any field there.", "check_against_measurements": {"summary": "The barriers were compared with published measurements on 249 pairs, whatever face was measured and with a pair's two barriers related by its measured gap, and were 0.45 eV off for electrons and 0.53 for holes (root mean square), with the largest misses on wide gaps. Their differences between two substrates under one metal beat predicting none, though for electrons only narrowly without the gaps of over 5 eV, but those between two metals on one substrate didn't: they were 0.44 eV off against 0.38, though 70% of those measured at 0.2 eV or more had the right sign. The works were compared with those of 62 pairs, mostly from liquid drops on ceramics or glass and then raised by 28% (the median by which the solid metals' calculated surface energies exceed their liquids' measured surface tensions), and were 0.76 J/m² too high on average, most of all on nitrides, SiC and diamond, and their differences were worse than predicting none (1.04 against 0.54 J/m²). The dipole is unchecked. Where two metals' barriers were calculated to differ by 0.65 eV or more, the measured difference was typically a third of that, so a ranking of metals is the calculation's, and may not hold in real contacts. The 25 electron barriers that were calculated at 0.6 eV or less, with 1.5 eV or more for holes, were 0.5 eV too low on average. About a fifth of the library was added after this comparison: most of its magnets, ordered alloys and semimetals, every crystal of over 24 atoms, and those with Pr, Nd or a noble gas. Eleven electron barriers with those metals, seven of them Cr's, were then 0.77 eV off, or 0.43 without Cr on BN, which was 2.2 eV too low. Three more were stopped unfinished.", "properties": {"electron barrier": {"bar": "missed, with an error in a change of substrate of 0.63 eV, against a bar of 0.40 and 1.31 for predicting no change", "least_change_taken_as_resolved": "0.65 eV"}, "hole barrier": {"bar": "missed, with an error in a change of substrate of 0.80 eV, against a bar of 0.40 and 1.71 for predicting no change", "least_change_taken_as_resolved": "0.8 eV"}}, "failed": {"a barrier's change between two metals on one substrate": "an error of 0.44 eV, against a bar of 0.40 and 0.38 for predicting no change", "work of separation": "an error in a change of 1.04 J/m², against a bar of 0.45 and 0.54 for predicting no change"}}, "known_limit": "Against measurements of liquid metals on crystals with a gap, this method's works of separation did worse than predicting no change. They are those of ideal, clean faces, and can be many times the measured ones, above all on diamond, SiC and nitrides. Our DFT code often warns that a k-mesh, which is shifted off Γ, lacks the crystal's symmetry. For 107 bulk crystals with that warning, the HSE06 gaps were within 0.1 eV of VASP's. Its effect on the slabs is untested.", "warnings": ["Nothing tests how far the two crystals would react in time, or whether this interface could be grown. Other faces, endings or oxygen contents can give very different values."], "caution": "Some of these results are doubtful; see the notes after them.", "substrate": {"formula": "CuAlS2", "space_group": "I-42d", "lattice_lengths_A": [5.277, 5.277, 10.446], "face": "(101)", "cells_in_the_ending": 1, "outer_planes_before_relaxing": "Cu, S at 0.6 Å, Cu at 1.2 Å, S at 1.8 Å", "on_the_relaxed_bare_face": "each element's outermost atom lies at a depth of 0.0 Å for S, 0.5 Å for Cu and 1.9 Å for Al", "hse06_gap_eV": 3.14, "r2scan_rvv10_gap_without_spin_orbit_coupling_eV": 2.24, "spin_orbit_coupling_included": true, "bare_ionisation_energy_eV": 6.24, "bare_electron_affinity_eV": 3.11}, "film": {"formula": "Sc5Si3", "space_group": "P6_3/mcm", "lattice_lengths_A": [7.882, 7.882, 5.826], "face": "(10-10)", "cells_in_the_ending": 1, "outer_planes_before_relaxing": "Sc₂, Sc₂ at 0.6 Å, Si₂ at 1.0 Å, Si₂ at 2.5 Å", "on_the_relaxed_bare_face": "each element's outermost atom lies at a depth of 0.0 Å for Sc and 0.7 Å for Si", "note": "The lattice lengths are the unstrained crystal's, and the bare levels the strained film's.", "bare_work_function_eV": 3.14}, "fit": "2 cells of Sc₅Si₃(10-10) on 3 of CuAlS₂(101), with [1-21-3] along [1-3-1], in 92.6 Å² and 160 atoms; the film is strained by +0.4% and +0.4% in the plane and −0.1% along its normal", "values": {"electron_barrier_eV": 1.29, "hole_barrier_eV": 1.85, "work_of_separation_J_per_m2": 2.13, "shortest_distance_across_A": 2.24, "interface_dipole_eV": -1.25}, "standard_errors": {}, "definitions": {"electron_barrier_eV": "The substrate's conduction edge less the Fermi level.", "hole_barrier_eV": "The Fermi level less the substrate's valence edge.", "work_of_separation_J_per_m2": "The energy to part the interface into two relaxed slabs, with the film still strained.", "shortest_distance_across_A": "The shortest distance between an atom of the substrate and one of the film.", "interface_dipole_eV": "How far joining raises the film's levels against the substrate's, from where a common vacuum level puts them."}, "search": ["the learned potential PET-MAD, with D3's dispersion, relaxed 80 placings of 6 pairs of endings, and has a work of separation of 2.26 J/m² for this one", "CuAlS₂ ends, before relaxing and in one cell of its face, in Cu, S at 0.6 Å, Cu at 1.2 Å, S at 1.8 Å", "Sc₅Si₃ ends, before relaxing and in one cell of its face, in Sc₂, Sc₂ at 0.6 Å, Si₂ at 1.0 Å, Si₂ at 2.5 Å"], "other_endings": ["in the same DFT with CuAlS₂ ending in S, Al at 0.6 Å, S at 1.1 Å, Al at 1.7 Å, which ranks 0.38 J/m² behind: electron barrier 1.19 eV, hole barrier 1.95 eV, dipole −1.42 eV and work of separation 1.75 J/m², with a bare ionisation energy of 6.51 eV for CuAlS₂ and Sc–S nearest across (its joined cell's furthest atom, of S, moved 1.26 Å; less sure, for a rearranged joined cell)", "in the same DFT with Sc₅Si₃ ending in Sc₂Si₂, Sc₂ at 1.6 Å, Sc₂ at 2.3 Å, Si₂ at 2.7 Å, which ranks 0.45 J/m² behind: electron barrier 1.33 eV, hole barrier 1.81 eV, dipole −1.12 eV and work of separation 1.67 J/m², with a bare work function of 3.31 eV for Sc₅Si₃ and Si–S nearest across (its joined cell's furthest atom, of Cu, moved 1.82 Å; less sure, for a rearranged joined cell and the start of a reaction or of mixing)"], "bonding": "shortest distance across 2.24 Å (Si–Cu, the film's atom first); contacts within 1.17 times their covalent radii and 0.7 Å of both atoms' shortest: Si–Cu 4.3 per nm² at 2.24–2.38 Å, Sc–S 11.9 per nm² at 2.49–3.11 Å, Sc–Cu 16.2 per nm² at 2.62–3.01 Å", "structure": {"cell_A": [[7.916, 5.852, 0.0], [-7.916, 5.852, 0.0], [0.0, 0.0, 44.8]], "symbols": "S Al S Al S Cu S Cu S Al S Al S Cu S Cu S Al S Al S Cu S Cu S Al S Al S Cu S Cu S Al S Al S Cu S Cu S Al S Al S Cu S Cu S Al S Al S Cu S Cu S Al S Al S Cu S Cu S Al S Al S Cu S Cu S Al S Al S Cu S Cu S Al S Al S Cu S Cu S Al S Al S Cu S Cu Sc Sc Si Si Sc Sc Sc Sc Si Si Si Si Sc Sc Sc Sc Sc Sc Si Si Sc Sc Sc Sc Si Si Si Si Sc Sc Sc Sc Sc Sc Si Si Sc Sc Sc Sc Si Si Si Si Sc Sc Sc Sc Sc Sc Si Si Sc Sc Sc Sc Si Si Si Si Sc Sc Sc Sc", "substrate_atoms": 96, "positions_from_the_learned_potential_A": [[-1.31, 7.48, 6.97], [-0.41, 9.06, 8.12], [-3.97, 5.18, 7.9], [2.65, 6.82, 8.6], [1.41, 8.64, 9.31], [-5.12, 4.57, 9.77], [-1.35, 6.27, 10.42], [-0.04, 8.06, 10.97], [-3.95, 4.0, 11.65], [-0.0, 11.61, 12.2], [1.35, 7.52, 12.78], [2.64, 9.28, 13.37], [-6.6, 5.17, 13.93], [-0.0, 6.94, 14.55], [3.92, 8.71, 15.14], [-0.0, 10.47, 15.73], [1.32, 6.39, 16.35], [2.64, 8.13, 16.91], [1.35, 9.89, 17.49], [-5.28, 5.8, 18.08], [-1.32, 7.55, 18.64], [-0.0, 9.32, 19.26], [-4.0, 5.22, 19.88], [2.59, 7.05, 20.43], [1.3, 8.81, 21.14], [-5.24, 4.65, 21.68], [-1.13, 6.52, 22.03], [0.07, 8.28, 23.02], [-3.71, 4.16, 23.34], [-0.71, 6.25, 24.28], [1.49, 9.04, 24.71], [-5.66, 6.46, 25.03], [1.33, 1.63, 6.97], [2.22, 3.2, 8.12], [6.58, 5.18, 7.9], [-2.63, 6.82, 8.6], [-3.87, 8.64, 9.31], [5.43, 4.57, 9.77], [-6.63, 6.27, 10.42], [2.6, 2.21, 10.97], [-1.31, 9.86, 11.65], [2.64, 5.75, 12.2], [-3.92, 7.52, 12.78], [-2.64, 9.28, 13.37], [3.96, 5.17, 13.93], [-5.28, 6.94, 14.55], [-1.35, 8.71, 15.14], [2.64, 4.61, 15.73], [-3.96, 6.39, 16.35], [-2.64, 8.13, 16.91], [3.99, 4.04, 17.49], [5.28, 5.8, 18.08], [1.32, 1.7, 18.64], [2.64, 3.47, 19.26], [6.53, 5.22, 19.87], [-2.67, 6.98, 20.39], [-3.95, 8.78, 20.96], [5.16, 4.72, 21.58], [-6.63, 6.39, 22.18], [2.6, 2.33, 22.63], [-1.37, 10.13, 23.32], [0.08, 0.08, 24.16], [-3.79, 7.46, 24.07], [-1.81, 8.48, 24.83], [3.97, 7.48, 6.97], [-3.05, 3.2, 8.12], [1.31, 5.18, 7.9], [0.01, 0.97, 8.6], [-1.23, 2.79, 9.31], [0.16, 4.57, 9.77], [3.93, 6.27, 10.42], [-2.68, 2.21, 10.97], [1.33, 4.0, 11.65], [-2.64, 5.75, 12.2], [-1.28, 1.66, 12.78], [-0.0, 3.42, 13.37], [-1.32, 5.17, 13.93], [5.28, 6.94, 14.55], [1.28, 2.85, 15.14], [-2.64, 4.61, 15.73], [6.6, 6.39, 16.35], [-0.0, 2.28, 16.91], [-1.28, 4.04, 17.49], [-0.0, 5.8, 18.08], [3.96, 7.55, 18.64], [-2.64, 3.47, 19.26], [1.33, 5.23, 19.84], [-0.01, 1.1, 20.38], [-1.23, 2.92, 20.98], [0.07, 4.69, 21.63], [3.83, 6.41, 22.32], [-2.66, 2.33, 22.57], [1.37, 4.06, 23.47], [2.87, 5.65, 24.4], [-1.63, 1.77, 24.48], [-1.55, 4.01, 24.82], [-1.23, 9.01, 37.83], [2.17, 6.09, 37.83], [1.45, 3.15, 37.72], [7.41, 6.08, 37.72], [3.45, 3.15, 36.12], [5.4, 6.08, 36.12], [0.47, 7.54, 35.52], [0.47, 4.62, 35.53], [2.89, 6.07, 35.19], [-1.95, 9.01, 35.19], [2.03, 3.15, 33.67], [6.83, 6.08, 33.67], [4.43, 7.54, 33.28], [4.43, 4.62, 33.27], [1.43, 6.07, 32.66], [-0.49, 9.01, 32.66], [2.39, 3.15, 31.01], [6.47, 6.08, 31.01], [-2.65, 9.0, 31.01], [3.59, 6.09, 31.01], [-0.43, 9.04, 29.38], [1.45, 6.07, 29.28], [4.57, 7.53, 28.67], [4.36, 4.6, 28.78], [6.8, 5.96, 28.3], [2.01, 3.03, 28.31], [-1.92, 9.01, 27.04], [3.01, 6.08, 26.7], [0.17, 1.71, 26.5], [0.7, 10.5, 26.62], [5.55, 5.54, 25.71], [3.44, 3.1, 26.01], [-1.23, 3.15, 37.83], [-5.75, 6.09, 37.83], [1.45, 9.0, 37.72], [-0.51, 6.08, 37.72], [3.45, 9.0, 36.12], [-2.51, 6.08, 36.12], [0.47, 1.69, 35.52], [0.47, 10.47, 35.53], [-5.03, 6.07, 35.19], [-1.95, 3.15, 35.19], [2.03, 9.01, 33.67], [-1.09, 6.08, 33.67], [-3.49, 7.54, 33.28], [-3.49, 4.62, 33.27], [-6.49, 6.07, 32.66], [-0.49, 3.15, 32.66], [2.39, 9.0, 31.01], [-1.45, 6.08, 31.01], [-2.65, 3.15, 31.01], [-4.33, 6.09, 31.01], [-0.46, 3.19, 29.41], [-6.56, 6.15, 29.46], [-3.38, 7.54, 28.85], [-3.67, 4.62, 28.81], [-1.1, 5.82, 28.29], [2.08, 8.83, 28.32], [-1.86, 3.6, 27.14], [-5.11, 6.32, 27.21], [0.4, 7.51, 26.45], [0.64, 4.66, 26.27], [-2.68, 6.13, 25.99], [3.72, 8.73, 25.73]], "relaxed_positions_A": [[-1.31, 7.48, 6.97], [-0.41, 9.06, 8.12], [-3.97, 5.18, 7.9], [2.65, 6.82, 8.6], [1.41, 8.64, 9.31], [-5.12, 4.57, 9.77], [-1.35, 6.27, 10.42], [-0.04, 8.06, 10.97], [-3.95, 4.0, 11.65], [0.0, 11.61, 12.2], [1.35, 7.52, 12.78], [2.64, 9.28, 13.37], [-6.6, 5.17, 13.93], [0.0, 6.94, 14.55], [3.92, 8.71, 15.14], [0.0, 10.47, 15.73], [1.32, 6.39, 16.35], [2.64, 8.13, 16.91], [1.35, 9.89, 17.49], [-5.28, 5.8, 18.08], [-1.32, 7.55, 18.64], [0.0, 9.32, 19.26], [-4.01, 5.21, 19.87], [2.59, 7.05, 20.45], [1.26, 8.8, 21.16], [-5.26, 4.64, 21.68], [-1.13, 6.48, 22.09], [0.06, 8.29, 23.09], [-3.71, 4.14, 23.28], [-0.65, 6.24, 24.35], [1.49, 9.08, 24.74], [-5.61, 6.39, 25.08], [1.33, 1.63, 6.97], [2.22, 3.2, 8.12], [6.58, 5.18, 7.9], [-2.63, 6.82, 8.6], [-3.87, 8.64, 9.31], [5.43, 4.57, 9.77], [-6.63, 6.27, 10.42], [2.6, 2.21, 10.97], [-1.31, 9.86, 11.65], [2.64, 5.75, 12.2], [-3.92, 7.52, 12.78], [-2.64, 9.28, 13.37], [3.96, 5.17, 13.93], [-5.28, 6.94, 14.55], [-1.35, 8.71, 15.14], [2.64, 4.61, 15.73], [-3.96, 6.39, 16.35], [-2.64, 8.13, 16.91], [3.99, 4.04, 17.49], [5.28, 5.8, 18.08], [1.32, 1.7, 18.64], [2.64, 3.47, 19.26], [6.52, 5.22, 19.86], [-2.63, 6.95, 20.42], [-3.93, 8.76, 20.95], [5.16, 4.72, 21.59], [-6.61, 6.4, 22.2], [2.63, 2.32, 22.63], [-1.38, 10.18, 23.34], [0.12, 0.1, 24.18], [-3.8, 7.47, 24.11], [-1.8, 8.5, 24.86], [3.97, 7.48, 6.97], [-3.05, 3.2, 8.12], [1.31, 5.18, 7.9], [0.01, 0.97, 8.6], [-1.23, 2.79, 9.31], [0.16, 4.57, 9.77], [3.93, 6.27, 10.42], [-2.68, 2.21, 10.97], [1.33, 4.0, 11.65], [-2.64, 5.75, 12.2], [-1.28, 1.66, 12.78], [0.0, 3.42, 13.37], [-1.32, 5.17, 13.93], [5.28, 6.94, 14.55], [1.28, 2.85, 15.14], [-2.64, 4.61, 15.73], [6.6, 6.39, 16.35], [0.0, 2.28, 16.91], [-1.28, 4.04, 17.49], [0.0, 5.8, 18.08], [3.96, 7.55, 18.64], [-2.64, 3.47, 19.26], [1.32, 5.23, 19.83], [0.01, 1.08, 20.4], [-1.23, 2.91, 20.97], [0.06, 4.68, 21.63], [3.82, 6.4, 22.31], [-2.68, 2.31, 22.56], [1.38, 4.03, 23.43], [2.73, 5.65, 24.48], [-1.63, 1.8, 24.46], [-1.48, 4.03, 24.89], [-1.23, 9.01, 37.89], [2.17, 6.09, 37.88], [1.45, 3.15, 37.78], [7.41, 6.08, 37.78], [3.45, 3.15, 36.17], [5.4, 6.08, 36.17], [0.47, 7.54, 35.57], [0.47, 4.62, 35.58], [2.89, 6.08, 35.25], [-1.95, 9.01, 35.25], [2.03, 3.16, 33.72], [6.83, 6.08, 33.72], [4.43, 7.54, 33.34], [4.43, 4.62, 33.33], [1.43, 6.07, 32.72], [-0.48, 9.01, 32.72], [2.39, 3.15, 31.07], [6.47, 6.08, 31.07], [-2.65, 9.0, 31.07], [3.59, 6.1, 31.07], [-0.43, 9.04, 29.43], [1.46, 6.08, 29.32], [4.6, 7.54, 28.68], [4.31, 4.59, 28.83], [6.8, 5.9, 28.31], [2.02, 2.96, 28.34], [-1.91, 9.08, 27.09], [3.02, 6.14, 26.74], [0.15, 1.72, 26.54], [0.79, 10.52, 26.67], [5.57, 5.58, 25.73], [3.45, 3.11, 26.04], [-1.23, 3.16, 37.89], [-5.75, 6.09, 37.88], [1.45, 9.0, 37.78], [-0.51, 6.08, 37.78], [3.45, 9.0, 36.17], [-2.51, 6.08, 36.17], [0.47, 1.69, 35.57], [0.47, 10.47, 35.58], [-5.03, 6.08, 35.25], [-1.95, 3.16, 35.25], [2.03, 9.01, 33.72], [-1.09, 6.08, 33.72], [-3.49, 7.54, 33.34], [-3.49, 4.62, 33.33], [-6.49, 6.07, 32.72], [-0.48, 3.16, 32.72], [2.39, 9.0, 31.07], [-1.45, 6.08, 31.07], [-2.65, 3.15, 31.07], [-4.33, 6.1, 31.07], [-0.45, 3.21, 29.46], [-6.57, 6.15, 29.51], [-3.33, 7.55, 28.88], [-3.72, 4.63, 28.82], [-1.12, 5.81, 28.34], [2.09, 8.79, 28.35], [-1.88, 3.61, 27.2], [-5.12, 6.42, 27.27], [0.38, 7.54, 26.49], [0.67, 4.65, 26.4], [-2.65, 6.16, 26.03], [3.76, 8.77, 25.7]], "largest_force_eV_per_A": 0.036}, "notes_on_the_results": {"warnings": ["The joined cell has rearranged, moving an atom of Cu in CuAlS₂ by 2.9 Å, and another search could end elsewhere.", "The crystals have begun to react or mix, and the values include that. These atoms have lost at least half of their shortest bonds to their own crystal, and are bonded to the other: 1 Cu of CuAlS₂ (from S to Sc), 1 S of CuAlS₂ (from Cu to Sc) and 1 Cu of CuAlS₂ (from S to Si)."]}, "run_times": ["structure search with the learned potential PET-MAD and D3 (160 atoms): 641 s on 16 vCPUs (AMD EPYC).", "r²SCAN+rVV10 potentials and edges of a bulk crystal in our DFT code (8 atoms): 6 s on 16 vCPUs (AMD EPYC).", "HSE06 band edges of a bulk crystal in our DFT code (8 atoms): 15 s on 16 vCPUs (AMD EPYC).", "r²SCAN+rVV10 relaxation of a slab in our DFT code, 7 runs (64 to 160 atoms): 43 to 296 s each on 16 vCPUs (AMD EPYC, Intel Xeon).", "r²SCAN+rVV10 single point of a slab in our DFT code, 7 runs (64 to 160 atoms): 70 to 632 s each on 16 vCPUs (AMD EPYC, Intel Xeon)."]}